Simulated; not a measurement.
{"material": "Fd-3m ScNi₂(100) on C2/m HgCdO₂(11-1)", "family": "metals on semiconductors and insulators", "design": {"substrate": "HgCdO2", "film": "ScNi2", "fit": 1}, "method": "One abrupt interface between two stoichiometric slabs in vacuum, at 0 K, with the film strained to the substrate. Indices are on the axes of each space group's standard setting. Each crystal was relaxed beforehand in r²SCAN+rVV10 in VASP. The learned potential PET-MAD ranked its faces and endings, and with D3 chose the arrangement, and but for magnetic metals and some other magnets set the film's thinning and inner displacements and each slab's far face, which DFT holds as they are. r²SCAN+rVV10 in our DFT code (PAW, 480 eV, dipole correction) relaxed up to 6 Å on each side of the interface, and the same atoms of each slab alone, for up to three pairs of endings. The values are those of the pair with the highest work of separation less the cost of its two cuts, which is the potential's less what the bare slabs gain in DFT. Band edges are those of the unstrained bulk crystals in HSE06, plus any spin–orbit shift from r²SCAN in VASP, lined up by the atoms' potentials in each slab's middle, and followed to the interface along any field there.", "check_against_measurements": {"summary": "The barriers were compared with published measurements on 249 pairs, whatever face was measured and with a pair's two barriers related by its measured gap, and were 0.45 eV off for electrons and 0.53 for holes (root mean square), with the largest misses on wide gaps. Their differences between two substrates under one metal beat predicting none, though for electrons only narrowly without the gaps of over 5 eV, but those between two metals on one substrate didn't: they were 0.44 eV off against 0.38, though 70% of those measured at 0.2 eV or more had the right sign. The works were compared with those of 62 pairs, mostly from liquid drops on ceramics or glass and then raised by 28% (the median by which the solid metals' calculated surface energies exceed their liquids' measured surface tensions), and were 0.76 J/m² too high on average, most of all on nitrides, SiC and diamond, and their differences were worse than predicting none (1.04 against 0.54 J/m²). The dipole is unchecked. Where two metals' barriers were calculated to differ by 0.65 eV or more, the measured difference was typically a third of that, so a ranking of metals is the calculation's, and may not hold in real contacts. The 25 electron barriers that were calculated at 0.6 eV or less, with 1.5 eV or more for holes, were 0.5 eV too low on average. About a fifth of the library was added after this comparison: most of its magnets, ordered alloys and semimetals, every crystal of over 24 atoms, and those with Pr, Nd or a noble gas. Eleven electron barriers with those metals, seven of them Cr's, were then 0.77 eV off, or 0.43 without Cr on BN, which was 2.2 eV too low. Three more were stopped unfinished.", "properties": {"electron barrier": {"bar": "missed, with an error in a change of substrate of 0.63 eV, against a bar of 0.40 and 1.31 for predicting no change", "least_change_taken_as_resolved": "0.65 eV"}, "hole barrier": {"bar": "missed, with an error in a change of substrate of 0.80 eV, against a bar of 0.40 and 1.71 for predicting no change", "least_change_taken_as_resolved": "0.8 eV"}}, "failed": {"a barrier's change between two metals on one substrate": "an error of 0.44 eV, against a bar of 0.40 and 0.38 for predicting no change", "work of separation": "an error in a change of 1.04 J/m², against a bar of 0.45 and 0.54 for predicting no change"}}, "known_limit": "Against measurements of liquid metals on crystals with a gap, this method's works of separation did worse than predicting no change. They are those of ideal, clean faces, and can be many times the measured ones, above all on diamond, SiC and nitrides. Our DFT code often warns that a k-mesh, which is shifted off Γ, lacks the crystal's symmetry. For 107 bulk crystals with that warning, the HSE06 gaps were within 0.1 eV of VASP's. Its effect on the slabs is untested.", "warnings": ["Nothing tests how far the two crystals would react in time, or whether this interface could be grown. Other faces, endings or oxygen contents can give very different values."], "caution": "Some of these results are doubtful; see the notes after them.", "substrate": {"formula": "HgCdO2", "space_group": "C2/m", "lattice_lengths_A": [6.019, 3.463, 6.466], "face": "(11-1)", "cells_in_the_ending": 1, "outer_planes_before_relaxing": "O, HgCd at 0.6 Å, O at 1.1 Å, O at 2.8 Å", "on_the_relaxed_bare_face": "each element's outermost atom lies at a depth of 0.0 Å for O, 0.4 Å for Hg and 0.5 Å for Cd", "hse06_gap_eV": 1.85, "r2scan_rvv10_gap_without_spin_orbit_coupling_eV": 0.79, "spin_orbit_coupling_included": true, "bare_ionisation_energy_eV": 6.23, "bare_electron_affinity_eV": 4.38}, "film": {"formula": "ScNi2", "space_group": "Fd-3m", "lattice_lengths_A": [6.838, 6.838, 6.838], "face": "(100)", "cells_in_the_ending": 1, "outer_planes_before_relaxing": "Sc, Ni₂ at 0.9 Å, Sc at 1.7 Å, Ni₂ at 2.6 Å", "on_the_relaxed_bare_face": "each element's outermost atom lies at a depth of 0.0 Å for Sc and 0.8 Å for Ni", "note": "The lattice lengths are the unstrained crystal's, and the bare levels the strained film's.", "bare_work_function_eV": 3.29}, "fit": "2 cells of ScNi₂(100) on 2 of HgCdO₂(11-1), with [010] along [112], in 46.1 Å² and 106 atoms; the film is strained by +2.7% and −4.1% in the plane and +1.0% along its normal", "values": {"electron_barrier_eV": -0.03, "hole_barrier_eV": 1.88, "work_of_separation_J_per_m2": 4.05, "shortest_distance_across_A": 1.86, "interface_dipole_eV": -1.07}, "standard_errors": {"electron_barrier_eV": 0.2, "hole_barrier_eV": 0.2, "interface_dipole_eV": 0.2}, "definitions": {"electron_barrier_eV": "The substrate's conduction edge less the Fermi level.", "hole_barrier_eV": "The Fermi level less the substrate's valence edge.", "work_of_separation_J_per_m2": "The energy to part the interface into two relaxed slabs, with the film still strained.", "shortest_distance_across_A": "The shortest distance between an atom of the substrate and one of the film.", "interface_dipole_eV": "How far joining raises the film's levels against the substrate's, from where a common vacuum level puts them.", "standard_errors": "Rough allowances for tied endings, a field in a slab, charge in r²SCAN's bands or a semimetal's gap on the k-mesh. They aren't statistical, and leave out the method's own error."}, "search": ["the learned potential PET-MAD, with D3's dispersion, relaxed 32 placings of 3 pairs of endings, and has a work of separation of 4.30 J/m² for this one", "HgCdO₂ ends, before relaxing and in one cell of its face, in O, HgCd at 0.6 Å, O at 1.1 Å, O at 2.8 Å", "ScNi₂ ends, before relaxing and in one cell of its face, in Sc, Ni₂ at 0.9 Å, Sc at 1.7 Å, Ni₂ at 2.6 Å"], "other_endings": ["in the same DFT with ScNi₂ ending in Ni₂, Sc at 0.9 Å, Ni₂ at 1.7 Å, Sc at 2.6 Å, which ranks 0.58 J/m² behind: electron barrier −0.08 eV, hole barrier 1.93 eV, dipole +0.04 eV and work of separation 3.45 J/m², with a bare work function of 4.34 eV for ScNi₂ and Ni–O nearest across (its joined cell's furthest atom, of O, moved 2.83 Å; less sure, for charge in r²SCAN's own bands, a negative barrier, a rearranged joined cell and the start of a reaction or of mixing)", "in the same DFT with ScNi₂ ending in Ni, Sc at 0.9 Å, Ni₂ at 1.7 Å, Sc at 2.6 Å (the cut goes through a plane of Ni₂, and leaves it partly filled, with Ni), which ranks 0.69 J/m² behind: electron barrier −0.14 eV, hole barrier 1.99 eV, dipole −0.37 eV and work of separation 3.57 J/m², with a bare work function of 3.87 eV for ScNi₂ and Ni–O nearest across (its joined cell's furthest atom, of O, moved 2.26 Å; less sure, for charge in r²SCAN's own bands, a negative barrier, a rearranged joined cell and the start of a reaction or of mixing)"], "bonding": "shortest distance across 1.86 Å (Sc–O, the film's atom first); contacts within 1.17 times their covalent radii and 0.7 Å of both atoms' shortest: Sc–O 10.9 per nm² at 1.86–2.10 Å, Ni–Hg 8.7 per nm² at 2.55–2.67 Å, Sc–Hg 2.2 per nm² at 3.12 Å", "structure": {"cell_A": [[-0.345, 6.635, 0.0], [-6.944, 0.0, 0.0], [0.0, 0.0, 48.0]], "symbols": "O Hg Cd O O Hg Cd O O Hg Cd O O Hg Cd O O Hg Cd O O Hg Cd O O Hg Cd O O Hg Cd O O Hg Cd O O Hg Cd O O Hg Cd O O Hg Cd O O Hg Cd O O Hg Cd O O Hg Cd O O Hg Cd O Ni Ni Sc Ni Ni Sc Ni Ni Sc Ni Ni Sc Ni Ni Sc Ni Ni Sc Ni Ni Sc Ni Ni Sc Ni Ni Sc Ni Ni Sc Ni Ni Sc Ni Ni Sc Ni Ni Sc Ni Ni Sc", "substrate_atoms": 64, "positions_from_the_learned_potential_A": [[-1.63, 5.25, 7.16], [-1.43, 0.54, 7.53], [-3.35, 3.95, 7.66], [-1.59, 2.47, 7.97], [-3.34, 4.14, 9.93], [-3.52, 6.04, 10.4], [-1.61, 2.71, 10.33], [-3.35, 1.31, 10.87], [-1.61, 3.07, 12.6], [-1.78, 4.97, 13.17], [-3.34, 1.65, 13.17], [-1.61, 0.24, 13.73], [-3.34, 2.07, 15.44], [-3.51, 3.97, 16.0], [-1.6, 0.66, 16.0], [-3.68, 5.88, 16.56], [-1.59, 1.08, 18.27], [-1.76, 2.98, 18.83], [-3.67, 6.3, 18.83], [-1.93, 4.88, 19.39], [-3.32, 0.08, 21.1], [-3.49, 1.99, 21.66], [-1.93, 5.3, 21.66], [-3.66, 3.89, 22.23], [-1.88, 5.63, 24.03], [-1.69, 0.89, 24.52], [-3.68, 4.31, 24.49], [-1.87, 2.82, 24.94], [-3.71, 4.61, 26.77], [-4.19, 5.68, 28.63], [-1.98, 3.32, 27.06], [-2.0, 3.57, 29.89], [-5.1, 5.25, 7.16], [-4.9, 0.54, 7.53], [-6.82, 3.95, 7.66], [-5.07, 2.47, 7.97], [-6.82, 4.14, 9.93], [-6.99, 6.04, 10.4], [-5.08, 2.71, 10.33], [-6.82, 1.31, 10.87], [-5.08, 3.07, 12.6], [-5.25, 4.97, 13.17], [-6.82, 1.65, 13.17], [-5.08, 0.24, 13.73], [-6.81, 2.07, 15.44], [-6.98, 3.97, 16.0], [-5.07, 0.66, 16.0], [-7.15, 5.88, 16.56], [-5.06, 1.08, 18.27], [-5.23, 2.98, 18.83], [-7.14, 6.3, 18.83], [-5.4, 4.88, 19.39], [-6.79, 0.08, 21.1], [-6.96, 1.99, 21.66], [-5.4, 5.3, 21.66], [-7.13, 3.89, 22.23], [-5.43, 5.65, 23.99], [-5.27, 0.9, 24.53], [-7.1, 4.22, 24.42], [-5.44, 2.8, 25.05], [-7.03, 4.24, 27.6], [-6.74, 0.98, 28.48], [-5.17, 3.02, 27.22], [-3.38, 1.7, 27.81], [-4.17, 0.51, 40.84], [-6.15, 5.56, 40.84], [-3.52, 4.69, 40.27], [-4.27, 2.2, 39.24], [-6.07, 3.86, 39.24], [-5.34, 6.35, 38.48], [-4.34, 3.87, 37.58], [-2.7, 5.51, 37.58], [-7.0, 4.69, 36.71], [-4.43, 5.52, 35.87], [-2.61, 3.86, 35.87], [-5.17, 3.03, 35.04], [-4.19, 0.56, 34.11], [-6.15, 5.52, 34.15], [-3.57, 4.73, 33.27], [-4.22, 2.29, 32.38], [-6.12, 3.82, 32.47], [-5.32, 6.38, 31.44], [-4.65, 4.04, 30.68], [-2.69, 5.36, 30.8], [-7.18, 4.52, 29.46], [-0.87, 3.83, 40.84], [-2.51, 2.24, 40.84], [-6.82, 1.37, 40.27], [-0.97, 5.52, 39.24], [-2.43, 0.54, 39.24], [-1.7, 3.03, 38.48], [-0.7, 0.55, 37.58], [-6.0, 2.19, 37.58], [-3.35, 1.37, 36.71], [-0.79, 2.2, 35.87], [-5.91, 0.54, 35.87], [-1.88, 6.35, 35.04], [-0.86, 3.87, 34.22], [-2.52, 2.19, 34.16], [-6.75, 1.31, 33.3], [-0.98, 5.53, 32.51], [-2.47, 0.53, 32.37], [-1.6, 3.04, 31.81], [-0.67, 0.46, 30.8], [-5.98, 2.1, 30.78], [-3.1, 1.8, 29.64]], "relaxed_positions_A": [[-1.63, 5.25, 7.16], [-1.43, 0.54, 7.53], [-3.35, 3.95, 7.66], [-1.59, 2.47, 7.97], [-3.34, 4.14, 9.93], [-3.52, 6.04, 10.4], [-1.61, 2.71, 10.33], [-3.35, 1.31, 10.87], [-1.61, 3.07, 12.6], [-1.78, 4.97, 13.17], [-3.34, 1.65, 13.17], [-1.61, 0.24, 13.73], [-3.34, 2.07, 15.44], [-3.51, 3.97, 16.0], [-1.6, 0.66, 16.0], [-3.68, 5.88, 16.56], [-1.59, 1.08, 18.27], [-1.76, 2.98, 18.83], [-3.67, 6.3, 18.83], [-1.93, 4.88, 19.39], [-3.32, 0.08, 21.1], [-3.49, 1.99, 21.66], [-1.93, 5.3, 21.66], [-3.66, 3.89, 22.23], [-1.88, 5.65, 24.0], [-1.7, 0.91, 24.54], [-3.68, 4.32, 24.5], [-1.87, 2.85, 24.93], [-3.71, 4.61, 26.75], [-4.19, 5.7, 28.59], [-1.97, 3.32, 27.08], [-1.96, 3.49, 29.81], [-5.1, 5.25, 7.16], [-4.9, 0.54, 7.53], [-6.82, 3.95, 7.66], [-5.07, 2.47, 7.97], [-6.82, 4.14, 9.93], [-6.99, 6.04, 10.4], [-5.08, 2.71, 10.33], [-6.82, 1.31, 10.87], [-5.08, 3.07, 12.6], [-5.25, 4.97, 13.17], [-6.82, 1.65, 13.17], [-5.08, 0.24, 13.73], [-6.81, 2.07, 15.44], [-6.98, 3.97, 16.0], [-5.07, 0.66, 16.0], [-7.15, 5.88, 16.56], [-5.06, 1.08, 18.27], [-5.23, 2.98, 18.83], [-7.14, 6.3, 18.83], [-5.4, 4.88, 19.39], [-6.79, 0.08, 21.1], [-6.96, 1.99, 21.66], [-5.4, 5.3, 21.66], [-7.13, 3.89, 22.23], [-5.43, 5.66, 23.97], [-5.26, 0.91, 24.53], [-7.11, 4.24, 24.44], [-5.43, 2.83, 25.02], [-7.04, 4.35, 27.56], [-6.69, 0.93, 28.45], [-5.21, 3.03, 27.22], [-3.39, 1.71, 27.74], [-4.17, 0.52, 40.83], [-6.16, 5.57, 40.82], [-3.52, 4.7, 40.25], [-4.27, 2.21, 39.23], [-6.08, 3.87, 39.23], [-5.34, 6.36, 38.47], [-4.34, 3.88, 37.56], [-2.7, 5.52, 37.56], [-7.0, 4.7, 36.69], [-4.43, 5.53, 35.86], [-2.61, 3.87, 35.85], [-5.17, 3.04, 35.04], [-4.19, 0.58, 34.09], [-6.15, 5.51, 34.12], [-3.58, 4.74, 33.27], [-4.22, 2.3, 32.35], [-6.12, 3.83, 32.4], [-5.31, 6.38, 31.42], [-4.61, 4.03, 30.64], [-2.72, 5.41, 30.79], [-7.18, 4.53, 29.43], [-0.88, 3.84, 40.83], [-2.51, 2.25, 40.82], [-6.82, 1.38, 40.25], [-0.97, 5.53, 39.23], [-2.43, 0.55, 39.23], [-1.7, 3.04, 38.47], [-0.7, 0.56, 37.56], [-6.0, 2.2, 37.56], [-3.35, 1.38, 36.69], [-0.79, 2.21, 35.86], [-5.91, 0.55, 35.85], [-1.88, 6.36, 35.02], [-0.86, 3.88, 34.19], [-2.53, 2.2, 34.14], [-6.75, 1.32, 33.28], [-0.99, 5.54, 32.47], [-2.45, 0.55, 32.36], [-1.63, 3.06, 31.76], [-0.67, 0.48, 30.79], [-5.96, 2.1, 30.73], [-3.14, 1.78, 29.58]], "largest_force_eV_per_A": 0.021}, "notes_on_the_results": {"warnings": ["The Fermi level has reached r²SCAN's own conduction band, whose carriers hold it back, so the barriers are less sure. The edges are read just behind the relaxed atoms.", "A negative barrier's size isn't reliable, since the edges were corrected after the charge had settled, and the k-mesh misses the band's extremum. It means that there is little or no barrier, and that the other is about the gap.", "The joined cell has rearranged, moving an atom of O in HgCdO₂ by 3.1 Å, and another search could end elsewhere.", "The crystals have begun to react or mix, and the values include that. These atoms have lost at least half of their shortest bonds to their own crystal, and are bonded to the other: 2 Hg of HgCdO₂ (from O to Ni) and 3 O of HgCdO₂ (from Hg to Sc)."]}, "run_times": ["structure search with the learned potential PET-MAD and D3 (106 atoms): 291 s on 16 vCPUs (AMD EPYC).", "r²SCAN+rVV10 potentials and edges of a bulk crystal in our DFT code (4 atoms): 4 s on 16 vCPUs (AMD EPYC).", "HSE06 band edges of a bulk crystal in our DFT code (4 atoms): 6 s on 16 vCPUs (AMD EPYC).", "r²SCAN+rVV10 relaxation of a slab in our DFT code, 7 runs (42 to 106 atoms): 37 to 925 s each on 16 vCPUs (Intel Xeon).", "r²SCAN+rVV10 single point of a slab in our DFT code, 7 runs (42 to 106 atoms): 79 to 1,021 s each on 16 vCPUs (Intel Xeon)."]}